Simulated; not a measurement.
{"material": "Fm-3m NbN(100) on F-43m AlSb(100)", "family": "metals on semiconductors and insulators", "design": {"substrate": "AlSb", "film": "NbN", "fit": 1}, "method": "One abrupt interface between two stoichiometric slabs in vacuum, at 0 K, with the film strained to the substrate. Indices are on the axes of each space group's standard setting. Each crystal was relaxed beforehand in r²SCAN+rVV10 in VASP. The learned potential PET-MAD ranked its faces and endings, and with D3 chose the arrangement, and but for magnetic metals and some other magnets set the film's thinning and inner displacements and each slab's far face, which DFT holds as they are. r²SCAN+rVV10 in our DFT code (PAW, 480 eV, dipole correction) relaxed up to 6 Å on each side of the interface, and the same atoms of each slab alone, for up to three pairs of endings. The values are those of the pair with the highest work of separation less the cost of its two cuts, which is the potential's less what the bare slabs gain in DFT. Band edges are those of the unstrained bulk crystals in HSE06, plus any spin–orbit shift from r²SCAN in VASP, lined up by the atoms' potentials in each slab's middle, and followed to the interface along any field there.", "check_against_measurements": {"summary": "The barriers were compared with published measurements on 249 pairs, whatever face was measured and with a pair's two barriers related by its measured gap, and were 0.45 eV off for electrons and 0.53 for holes (root mean square), with the largest misses on wide gaps. Their differences between two substrates under one metal beat predicting none, though for electrons only narrowly without the gaps of over 5 eV, but those between two metals on one substrate didn't: they were 0.44 eV off against 0.38, though 70% of those measured at 0.2 eV or more had the right sign. The works were compared with those of 62 pairs, mostly from liquid drops on ceramics or glass and then raised by 28% (the median by which the solid metals' calculated surface energies exceed their liquids' measured surface tensions), and were 0.76 J/m² too high on average, most of all on nitrides, SiC and diamond, and their differences were worse than predicting none (1.04 against 0.54 J/m²). The dipole is unchecked. Where two metals' barriers were calculated to differ by 0.65 eV or more, the measured difference was typically a third of that, so a ranking of metals is the calculation's, and may not hold in real contacts. The 25 electron barriers that were calculated at 0.6 eV or less, with 1.5 eV or more for holes, were 0.5 eV too low on average. About a fifth of the library was added after this comparison: most of its magnets, ordered alloys and semimetals, every crystal of over 24 atoms, and those with Pr, Nd or a noble gas. Eleven electron barriers with those metals, seven of them Cr's, were then 0.77 eV off, or 0.43 without Cr on BN, which was 2.2 eV too low. Three more were stopped unfinished.", "properties": {"electron barrier": {"bar": "missed, with an error in a change of substrate of 0.63 eV, against a bar of 0.40 and 1.31 for predicting no change", "least_change_taken_as_resolved": "0.65 eV"}, "hole barrier": {"bar": "missed, with an error in a change of substrate of 0.80 eV, against a bar of 0.40 and 1.71 for predicting no change", "least_change_taken_as_resolved": "0.8 eV"}}, "failed": {"a barrier's change between two metals on one substrate": "an error of 0.44 eV, against a bar of 0.40 and 0.38 for predicting no change", "work of separation": "an error in a change of 1.04 J/m², against a bar of 0.45 and 0.54 for predicting no change"}}, "known_limit": "Against measurements of liquid metals on crystals with a gap, this method's works of separation did worse than predicting no change. They are those of ideal, clean faces, and can be many times the measured ones, above all on diamond, SiC and nitrides. Our DFT code often warns that a k-mesh, which is shifted off Γ, lacks the crystal's symmetry. For 107 bulk crystals with that warning, the HSE06 gaps were within 0.1 eV of VASP's. Its effect on the slabs is untested.", "warnings": ["Nothing tests how far the two crystals would react in time, or whether this interface could be grown. Other faces, endings or oxygen contents can give very different values."], "caution": "Some of these results are doubtful; see the notes after them.", "substrate": {"formula": "AlSb", "space_group": "F-43m", "lattice_lengths_A": [6.165, 6.165, 6.165], "face": "(100)", "cells_in_the_ending": 2, "outer_planes_before_relaxing": "Al, Sb₂ at 1.5 Å", "on_the_relaxed_bare_face": "each element's outermost atom lies at a depth of 0.0 Å for Sb and 0.4 Å for Al", "hse06_gap_eV": 1.55, "r2scan_rvv10_gap_without_spin_orbit_coupling_eV": 1.45, "spin_orbit_coupling_included": true, "bare_ionisation_energy_eV": 5.19, "bare_electron_affinity_eV": 3.64}, "film": {"formula": "NbN", "space_group": "Fm-3m", "lattice_lengths_A": [4.404, 4.404, 4.404], "face": "(100)", "cells_in_the_ending": 1, "outer_planes_before_relaxing": "NbN, NbN at 2.2 Å", "on_the_relaxed_bare_face": "each element's outermost atom lies at a depth of 0.0 Å for N and 0.3 Å for Nb", "note": "The lattice lengths are the unstrained crystal's, and the bare levels the strained film's.", "bare_work_function_eV": 3.14}, "fit": "4 cells of NbN(100) on 2 of AlSb(100), with [01-1] along [001], in 38.0 Å² and 80 atoms; the film is strained by −1.0% and −1.0% in the plane and +0.6% along its normal", "values": {"electron_barrier_eV": 1.07, "hole_barrier_eV": 0.48, "work_of_separation_J_per_m2": 1.31, "shortest_distance_across_A": 1.91, "interface_dipole_eV": -1.57}, "standard_errors": {}, "definitions": {"electron_barrier_eV": "The substrate's conduction edge less the Fermi level.", "hole_barrier_eV": "The Fermi level less the substrate's valence edge.", "work_of_separation_J_per_m2": "The energy to part the interface into two relaxed slabs, with the film still strained.", "shortest_distance_across_A": "The shortest distance between an atom of the substrate and one of the film.", "interface_dipole_eV": "How far joining raises the film's levels against the substrate's, from where a common vacuum level puts them."}, "search": ["the learned potential PET-MAD, with D3's dispersion, relaxed 32 placings of 2 pairs of endings, and has a work of separation of 1.33 J/m² for this one", "AlSb(100) is made neutral by a partly filled outer plane, and ends, before relaxing and in 2 cells of its face, in Al, Sb₂ at 1.5 Å", "NbN ends, before relaxing and in one cell of its face, in NbN, NbN at 2.2 Å"], "other_endings": ["in the same DFT with AlSb ending in Sb, Al₂ at 1.5 Å, which ranks 0.62 J/m² behind: electron barrier 1.15 eV, hole barrier 0.40 eV, dipole −2.11 eV and work of separation 1.00 J/m², with a bare ionisation energy of 5.65 eV for AlSb and N–Sb nearest across (its joined cell's furthest atom, of Sb, moved 1.38 Å; less sure, for a field in a slab, states deep in a bare slab's gap and a rearranged joined cell)"], "bonding": "shortest distance across 1.91 Å (N–Al, the film's atom first); contacts within 1.17 times their covalent radii and 0.7 Å of both atoms' shortest: N–Al 2.6 per nm² at 1.91 Å, Nb–Sb 5.3 per nm² at 3.00 Å", "structure": {"cell_A": [[4.359, 4.359, 0.0], [-4.359, 4.359, 0.0], [0.0, 0.0, 50.4]], "symbols": "Al Sb Sb Al Al Sb Sb Al Al Sb Sb Al Al Sb Sb Al Al Sb Sb Al Al Sb Sb Al Al Sb Sb Al Al Sb Sb Al Nb N Nb N Nb N Nb N Nb N Nb N Nb N Nb N Nb N Nb N Nb N Nb N Nb N Nb N Nb N Nb N Nb N Nb N Nb N Nb N Nb N Nb N Nb N Nb N", "substrate_atoms": 32, "positions_from_the_learned_potential_A": [[0.01, 0.04, 8.03], [1.92, 4.37, 7.29], [-1.9, 4.37, 7.3], [-2.16, 6.55, 8.88], [-2.18, 2.19, 8.88], [0.01, 2.14, 10.47], [0.01, 6.58, 10.47], [-0.0, 0.0, 12.01], [-0.0, 4.36, 12.01], [2.18, 4.36, 13.55], [-2.18, 4.36, 13.55], [-2.18, 6.54, 15.09], [-2.18, 2.18, 15.09], [0.0, 2.18, 16.63], [0.0, 6.54, 16.63], [0.0, 0.0, 18.17], [-0.0, 4.36, 18.17], [2.18, 4.36, 19.71], [-2.18, 4.36, 19.71], [-2.18, 6.54, 21.25], [-2.18, 2.18, 21.25], [0.0, 2.18, 22.79], [0.0, 6.54, 22.79], [0.0, 0.0, 24.34], [-0.0, 4.36, 24.34], [2.16, 4.35, 25.87], [-2.16, 4.35, 25.87], [2.17, 2.18, 27.41], [2.18, 6.53, 27.41], [-0.0, 1.87, 28.95], [-0.0, 6.83, 28.95], [-0.02, 4.35, 29.78], [-2.18, 6.39, 42.83], [0.0, 2.03, 43.11], [-0.01, 2.03, 40.9], [-2.19, 6.39, 40.7], [-2.19, 6.39, 38.53], [-0.01, 2.03, 38.53], [-0.13, 2.21, 36.42], [2.05, 2.2, 36.25], [2.07, 2.18, 33.97], [-0.11, 2.18, 34.18], [0.01, 2.1, 31.95], [-2.17, 6.54, 31.79], [0.0, 8.57, 42.83], [2.18, 4.21, 43.11], [2.17, 4.21, 40.9], [-0.01, 8.57, 40.7], [-0.01, 8.57, 38.53], [2.17, 4.21, 38.53], [2.28, 4.38, 36.43], [-4.26, 4.38, 36.24], [-4.28, 4.35, 33.99], [2.26, 4.35, 34.17], [2.25, 4.36, 32.01], [4.36, 4.36, 31.8], [0.0, 4.21, 42.83], [-2.18, 4.21, 43.11], [-2.18, 4.21, 40.9], [-0.01, 4.21, 40.7], [-0.01, 4.21, 38.53], [-2.19, 4.21, 38.53], [-2.07, 4.38, 36.42], [0.1, 4.38, 36.21], [0.09, 4.35, 33.92], [-2.09, 4.35, 34.16], [-2.26, 4.36, 32.0], [0.0, 4.36, 31.7], [2.18, 6.39, 42.83], [0.0, 6.39, 43.11], [-0.01, 6.39, 40.9], [2.17, 6.39, 40.7], [2.17, 6.39, 38.53], [-0.01, 6.39, 38.53], [-0.13, 6.55, 36.42], [2.05, 6.56, 36.25], [2.07, 6.52, 33.97], [-0.12, 6.53, 34.18], [0.01, 6.62, 31.95], [-2.17, 2.18, 31.79]], "relaxed_positions_A": [[0.01, 0.04, 8.03], [1.92, 4.37, 7.29], [-1.9, 4.37, 7.3], [-2.16, 6.55, 8.88], [-2.18, 2.19, 8.88], [0.01, 2.14, 10.47], [0.01, 6.58, 10.47], [0.0, 0.0, 12.01], [0.0, 4.36, 12.01], [2.18, 4.36, 13.55], [-2.18, 4.36, 13.55], [-2.18, 6.54, 15.09], [-2.18, 2.18, 15.09], [0.0, 2.18, 16.63], [0.0, 6.54, 16.63], [0.0, 0.0, 18.17], [0.0, 4.36, 18.17], [2.18, 4.36, 19.71], [-2.18, 4.36, 19.71], [-2.18, 6.54, 21.25], [-2.18, 2.18, 21.25], [0.0, 2.18, 22.79], [0.0, 6.54, 22.79], [0.0, 0.0, 24.34], [0.0, 4.36, 24.34], [2.17, 4.36, 25.87], [-2.17, 4.36, 25.87], [2.18, 2.18, 27.42], [2.18, 6.54, 27.42], [-0.0, 1.91, 28.94], [-0.0, 6.81, 28.94], [0.08, 4.36, 29.82], [-2.23, 6.54, 42.8], [-0.05, 2.18, 43.09], [-0.06, 2.18, 40.88], [-2.24, 6.54, 40.68], [-2.24, 6.54, 38.51], [-0.06, 2.18, 38.51], [-0.21, 2.21, 36.37], [1.97, 2.19, 36.26], [2.0, 2.21, 34.0], [-0.18, 2.18, 34.15], [-0.05, 2.07, 31.94], [-2.22, 6.52, 31.79], [-0.05, 8.72, 42.8], [2.13, 4.36, 43.09], [2.12, 4.36, 40.88], [-0.06, 8.72, 40.68], [-0.06, 8.72, 38.51], [2.12, 4.36, 38.51], [2.22, 4.36, 36.4], [-4.34, 4.36, 36.25], [-4.31, 4.36, 34.0], [2.21, 4.36, 34.12], [2.17, 4.36, 32.01], [4.26, 4.36, 31.73], [-0.05, 4.36, 42.8], [-2.23, 4.36, 43.09], [-2.24, 4.36, 40.88], [-0.06, 4.36, 40.68], [-0.06, 4.36, 38.51], [-2.24, 4.36, 38.51], [-2.15, 4.36, 36.37], [0.03, 4.36, 36.21], [0.05, 4.36, 33.94], [-2.13, 4.36, 34.11], [-2.35, 4.36, 32.01], [-0.09, 4.36, 31.72], [2.13, 6.54, 42.8], [-0.05, 6.54, 43.09], [-0.06, 6.54, 40.88], [2.12, 6.54, 40.68], [2.12, 6.54, 38.51], [-0.06, 6.54, 38.51], [-0.21, 6.51, 36.37], [1.97, 6.53, 36.26], [2.0, 6.52, 34.0], [-0.18, 6.54, 34.15], [-0.05, 6.66, 31.94], [-2.22, 2.2, 31.79]], "largest_force_eV_per_A": 0.044}, "notes_on_the_results": {"warnings": ["Alone, the slab of AlSb has states deep in its gap, as a face that isn't fully reconstructed does. Its bare levels, the dipole and the work may therefore be far from a real surface's, and so may the line-up where the crystals hardly bond.", "Alone, the slab of AlSb has rearranged, moving an atom of Al by 1.8 Å. Its bare levels are that slab's, and the work is measured against it."]}, "run_times": ["structure search with the learned potential PET-MAD and D3 (80 atoms): 181 s on 16 vCPUs (AMD EPYC).", "r²SCAN+rVV10 potentials and edges of a bulk crystal in our DFT code (2 atoms): 8 s on 16 vCPUs (AMD EPYC).", "HSE06 band edges of a bulk crystal in our DFT code (2 atoms): 15 s on 16 vCPUs (AMD EPYC).", "r²SCAN+rVV10 relaxation of a slab in our DFT code, 7 runs (32 to 80 atoms): 47 to 1,344 s each on 16 vCPUs (AMD EPYC, Intel Xeon).", "r²SCAN+rVV10 single point of a slab in our DFT code, 5 runs (32 to 80 atoms): 37 to 247 s each on 16 vCPUs (AMD EPYC, Intel Xeon)."]}